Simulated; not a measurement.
{"formula": "LiLuF4", "space_group": "I4_1/a", "property": "the elastic constants, and the bulk, shear and Young's moduli", "method": {"name": "small strains, starting from the crystal as relaxed in PBE", "program": "our DFT code", "run_in": "PBE", "as_run": ["Our DFT code strained the relaxed crystal, in PBE."], "in_general": "The cell is strained slightly along each independent direction, its atoms are relaxed, and the elastic constants are read from the stresses, in the ground state's own method and magnetic order. The moduli are Hill's means for a dense polycrystal at 0 K. They say how a perfect crystal gives at first, and nothing of when it yields or breaks. Our DFT code, VASP or ABINIT gives the forces and stresses, and our own scripts fit the constants to them. Outside our DFT code they also relax the atoms, and they correct VASP's stress for its cutoff."}, "notes": ["Our DFT code strained the relaxed crystal, in PBE."], "values": {"bulk_modulus_in_GPa": 82, "shear_modulus_in_GPa": 34, "Young's_modulus_in_GPa": 90}, "structure": {"origin_choice": 2, "cell": {"a": 5.189, "c": 10.652}, "sites": [["Li", "4a", 0, 0.25, 0.125], ["Lu", "4b", 0, 0.25, 0.625], ["F", "16f", 0.168, 0.0344, 0.7946]], "relaxed_in": "PBE", "starting_structure": "a guess, made by putting other elements into another crystal's structure, and relaxing or resizing it with learned potentials"}, "notes_on_the_results": {"notes": ["Elastic constants in GPa (atoms relaxed under strains of about 1%, x along a and y in the plane of a and b): C₁₁ = 125, C₁₂ = 50.5, C₁₃ = 58.3, C₃₃ = 156, C₄₄ = 37.8, C₆₆ = 23.9, C₁₆ = 10.2.", "A polycrystal, by Hill's mean: bulk modulus 81.7 GPa, shear modulus 34.1 GPa, Young's modulus 89.9 GPa, Poisson's ratio 0.32."]}, "run_times": {"this_calculation": ["Our DFT code, PBE relaxation in a fixed cell for the elastic constants, 3 runs (12 atoms, 128 k-points): from 15 s (1 step) to 44 s (4 steps) on 4 vCPUs (Intel Xeon), summing to 1.7 min.", "Our DFT code, PBE relaxation in a fixed cell for the elastic constants, 2 runs (12 atoms, 128 k-points, 4 steps): 8 to 19 s each on 16 vCPUs.", "Together these used 14 vCPU-minutes."]}}